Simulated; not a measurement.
{"series": "Competing phases: rock-salt MO with 4 Ba for M in 16 formula units, with its cations in a quasi-random order, stress-free", "what_changes": "M", "about": "These values are gathered from the members' own records, and the series may have further members that aren't given here. A pair of members is compared in the methods that have both. The methods disagree on it if two put it in opposite orders, each by more than any stated margin, and it's otherwise too close to tell if one is within that margin. Signs are counted likewise. A percentage is null where the mean size is within the margin. Agreement between methods doesn't show that they're right.", "quantities": [{"quantity": "its energy over the compounds into which it could split, in meV per formula unit", "methods_and_checks": ["DFT in VASP at 0 K, in small ordered cells, from structures that the learned potential PET-MAD proposed. Each functional has its own relaxations, but for HSE06, which is on the r²SCAN+rVV10 structures. For such cells it has no check against measurements. A doped cell is one arrangement in one shape of cell, either of which can decide the sign of a change."], "members": [{"member": "Ca", "note": "As the cell repeats, its added Ba atoms form endless rows of sites under 4 Å apart.", "r²SCAN+rVV10": 192.8, "PBEsol": 171.7, "LDA": 185.0, "HSE06": 184.3}, {"member": "Mg", "note": "As the cell repeats, its added Ba atoms form endless rows of sites under 4 Å apart. The rock-salt cell ends in another form in the LDA than in r²SCAN+rVV10 and PBEsol, so their values are for different structures, in which some distances differ by about 0.5 Å or more, even at one volume. From some starts the learned potential relaxed the rock-salt cell into another structure, which it put about 122 meV per formula unit lower, so that cell is probably only metastable. The rock-salt cell is partly rebuilt, since in r²SCAN+rVV10 its framework has 6 bonds that the ideal phase lacks. The rock-salt cell is partly rebuilt, since in PBEsol its framework has 5 bonds that the ideal phase lacks. The rock-salt cell is partly rebuilt, since in the LDA its framework has 10 bonds that the ideal phase lacks. The rock-salt cell is at the edge of what counts as that phase, since in the LDA its bonds or its shape have changed by more than the search itself allowed.", "r²SCAN+rVV10": 515.1, "PBEsol": 456.3, "LDA": 484.4, "HSE06": 476.2}, {"member": "Sr", "note": "As the cell repeats, its added Ba atoms form endless rows of sites under 4 Å apart.", "r²SCAN+rVV10": 44.7, "PBEsol": 39.0, "LDA": 42.7, "HSE06": 43.0}], "agreement": {"margin": 1.5, "all methods": {"on_each_member's_sign": {"agree": 3, "disagree": 0}, "on_each_pair's_order": {"agree": 3, "disagree": 0}}, "PBEsol against r²SCAN+rVV10": {"on_each_member's_sign": {"agree": 3, "disagree": 0}, "on_each_pair's_order": {"agree": 3, "disagree": 0}, "mean_difference": -28.5, "mean_absolute_difference_as_percent_of_the_mean_size": 11.4, "mean_absolute_difference_in_changes_between_members_as_percent_of_their_mean_size": 11.3}, "LDA against r²SCAN+rVV10": {"on_each_member's_sign": {"agree": 3, "disagree": 0}, "on_each_pair's_order": {"agree": 3, "disagree": 0}, "mean_difference": -13.5, "mean_absolute_difference_as_percent_of_the_mean_size": 5.4, "mean_absolute_difference_in_changes_between_members_as_percent_of_their_mean_size": 6.1}, "HSE06 against r²SCAN+rVV10": {"on_each_member's_sign": {"agree": 3, "disagree": 0}, "on_each_pair's_order": {"agree": 3, "disagree": 0}, "mean_difference": -16.4, "mean_absolute_difference_as_percent_of_the_mean_size": 6.5, "mean_absolute_difference_in_changes_between_members_as_percent_of_their_mean_size": 7.9}}}]}